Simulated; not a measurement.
{"material": "P4₂/mnm MgH₂(100) on Pnma GdGaO₃(100)", "family": "junctions of semiconductors and insulators", "design": {"substrate": "GdGaO3", "film": "MgH2", "fit": 1}, "method": "One abrupt interface between two stoichiometric slabs in vacuum, at 0 K, with the film strained to the substrate. Indices are on the axes of each space group's standard setting. Each crystal was relaxed beforehand in r²SCAN+rVV10 in VASP. The learned potential PET-MAD ranked its faces and endings, and with D3 chose the arrangement, and but for magnetic metals and some other magnets set the film's thinning and inner displacements and each slab's far face, which DFT holds as they are. r²SCAN+rVV10 in our DFT code (PAW, 480 eV, dipole correction) relaxed up to 6 Å on each side of the interface, and the same atoms of each slab alone, for up to three pairs of endings. The values are those of the pair with the highest work of separation less the cost of its two cuts, which is the potential's less what the bare slabs gain in DFT. Band edges are those of the unstrained bulk crystals in HSE06, plus any spin–orbit shift from r²SCAN in VASP, lined up by the atoms' potentials in each slab's middle, and followed to the interface along any field there.", "check_against_measurements": {"summary": "The valence offsets were compared with published measurements on 103 pairs, whatever face was measured, and the conduction offsets on 40, many of them derived from measured gaps. They were 0.91 and 0.93 eV off (root mean square). Half of the valence offsets were within 0.38 eV, but 19 missed by over 1 eV, and the worst by 3.9 eV. Sorted afterwards, those with a face that is said to be made neutral by a partly filled plane, or with a warning of a field, did no better than predicting no change, and those with a gap of over 6 eV were about 1.2 eV off. The work and the dipole are unchecked. About a fifth of the library was added after this comparison: most of its magnets, ordered alloys and semimetals, every crystal of over 24 atoms, and those with Pr, Nd or a noble gas.", "properties": {"valence offset": {"bar": "missed, with a mean error in a change of 0.92 eV, against a bar of 0.35 and 1.76 for predicting no change", "least_change_taken_as_resolved": "0.95 eV"}, "conduction offset": {"bar": "missed, with a mean error in a change of 0.70 eV, against a bar of 0.35 and 1.42 for predicting no change", "least_change_taken_as_resolved": "0.95 eV"}}}, "known_limit": "Where our DFT code holds a lanthanide's 4f shell in the core, it uses pslibrary's PAW files with an added f projector. That projector was set by agreement with VASP, so a repeat in VASP isn't wholly independent.", "warnings": ["The 4f electrons of Gd are held in the core, as for a trivalent atom, by pslibrary's PAW files with an added f projector that was set by agreement with VASP.", "Nothing tests how far the two crystals would react in time, or whether this interface could be grown. Other faces, endings or oxygen contents can give very different values."], "caution": "Some of these results are doubtful; see the notes after them.", "substrate": {"formula": "GdGaO3", "space_group": "Pnma", "lattice_lengths_A": [5.528, 7.578, 5.285], "face": "(100)", "cells_in_the_ending": 1, "outer_planes_before_relaxing": "O₂, GdO at 0.8 Å, Ga₂O at 1.2 Å, Gd at 1.5 Å", "on_the_relaxed_bare_face": "each element's outermost atom lies at a depth of 0.0 Å for O, 0.6 Å for Gd and 1.0 Å for Ga", "hse06_gap_eV": 5.82, "r2scan_rvv10_gap_without_spin_orbit_coupling_eV": 4.77, "spin_orbit_coupling_included": true, "bare_ionisation_energy_eV": 7.8, "bare_electron_affinity_eV": 1.98}, "film": {"formula": "MgH2", "space_group": "P4_2/mnm", "lattice_lengths_A": [4.468, 4.468, 2.988], "face": "(100)", "cells_in_the_ending": 1, "outer_planes_before_relaxing": "H, Mg at 0.9 Å, H at 1.7 Å, H at 2.2 Å", "on_the_relaxed_bare_face": "each element's outermost atom lies at a depth of 0.0 Å for H and 0.9 Å for Mg", "note": "The lattice lengths are the unstrained crystal's, and the bare levels the strained film's.", "hse06_gap_eV": 4.88, "r2scan_rvv10_gap_without_spin_orbit_coupling_eV": 4.37, "spin_orbit_coupling_included": false, "bare_ionisation_energy_eV": 7.26, "bare_electron_affinity_eV": 2.38}, "fit": "3 cells of MgH₂(100) on 1 of GdGaO₃(100), with [01-1] along [001], in 40.1 Å² and 151 atoms; the film is strained by +3.1% and −3.0% in the plane and +0.3% along its normal", "values": {"valence_offset_eV": 0.71, "conduction_offset_eV": -0.23, "work_of_separation_J_per_m2": 1.91, "shortest_distance_across_A": 1.75, "interface_dipole_eV": 0.17, "alignment": "straddling (type I), with the lower conduction edge in MgH₂ and the higher valence edge in MgH₂"}, "standard_errors": {}, "definitions": {"valence_offset_eV": "The film's valence edge less the substrate's.", "conduction_offset_eV": "The film's conduction edge less the substrate's.", "work_of_separation_J_per_m2": "The energy to part the interface into two relaxed slabs, with the film still strained.", "shortest_distance_across_A": "The shortest distance between an atom of the substrate and one of the film.", "interface_dipole_eV": "How far joining raises the film's levels against the substrate's, from where a common vacuum level puts them."}, "search": ["the learned potential PET-MAD, with D3's dispersion, relaxed 32 placings, and has a work of separation of 2.00 J/m² for this one", "GdGaO₃ ends, before relaxing and in one cell of its face, in O₂, GdO at 0.8 Å, Ga₂O at 1.2 Å, Gd at 1.5 Å", "MgH₂ ends, before relaxing and in one cell of its face, in H, Mg at 0.9 Å, H at 1.7 Å, H at 2.2 Å", "the potential has no spin, and was given Y in place of Gd"], "other_endings": [], "bonding": "shortest distance across 1.75 Å (H–Ga, the film's atom first); contacts within 1.17 times their covalent radii and 0.7 Å of both atoms' shortest: H–Ga 5.0 per nm² at 1.75–1.77 Å, Mg–O 10.0 per nm² at 1.98–2.20 Å, H–Gd 7.5 per nm² at 2.13–2.45 Å", "structure": {"cell_A": [[5.285, 0.0, 0.0], [0.0, 7.578, 0.0], [0.0, 0.0, 53.76]], "symbols": "O O Gd O Ga Ga O Gd O O O O Gd O Ga Ga O Gd O O O O Gd O Ga Ga O Gd O O O O Gd O Ga Ga O Gd O O O O Gd O Ga Ga O Gd O O O O Gd O Ga Ga O Gd O O O O Gd O Ga Ga O Gd O O H Mg H H Mg H H Mg H H Mg H H Mg H H Mg H H Mg H H Mg H H Mg H H Mg H H Mg H H Mg H H Mg H H Mg H H Mg H H Mg H H Mg H H Mg H H Mg H H Mg H H Mg H H Mg H H Mg H H Mg H H Mg H H Mg H H Mg H", "substrate_atoms": 70, "positions_from_the_learned_potential_A": [[3.55, 3.64, 7.43], [3.55, 0.15, 7.43], [2.8, 5.69, 8.06], [0.56, 1.9, 8.05], [5.17, 0.13, 8.4], [5.17, 3.66, 8.4], [4.97, 5.68, 8.4], [2.69, 1.9, 8.52], [1.57, 4.18, 9.36], [1.57, 7.18, 9.36], [4.28, 3.39, 10.06], [4.28, 0.39, 10.07], [0.15, 5.68, 10.68], [2.08, 1.9, 10.84], [2.63, 0.02, 11.03], [2.63, 3.77, 11.03], [3.18, 5.68, 11.16], [5.2, 1.89, 11.45], [1.07, 4.2, 12.17], [1.07, 7.16, 12.17], [3.69, 3.4, 12.71], [3.69, 0.39, 12.71], [2.55, 5.68, 13.46], [0.53, 1.89, 13.65], [0.0, 0.0, 13.81], [0.0, 3.79, 13.81], [4.76, 5.68, 13.98], [2.73, 1.89, 14.16], [1.6, 4.18, 14.92], [1.6, 7.19, 14.92], [4.24, 3.4, 15.47], [4.24, 0.39, 15.47], [0.09, 5.68, 16.23], [2.12, 1.89, 16.41], [2.64, 0.0, 16.58], [2.64, 3.79, 16.58], [3.17, 5.68, 16.74], [5.2, 1.89, 16.92], [1.05, 4.18, 17.68], [1.05, 7.19, 17.68], [3.69, 3.4, 18.23], [3.69, 0.39, 18.23], [2.55, 5.68, 18.99], [0.53, 1.89, 19.17], [0.0, 0.0, 19.34], [0.0, 3.79, 19.34], [4.76, 5.68, 19.51], [2.73, 1.89, 19.69], [1.6, 4.18, 20.44], [1.6, 7.19, 20.44], [4.23, 3.37, 20.99], [4.23, 0.4, 21.0], [0.09, 5.69, 21.72], [2.09, 1.89, 21.93], [2.63, 0.0, 22.12], [2.64, 3.8, 22.07], [3.21, 5.69, 22.28], [5.18, 1.88, 22.44], [1.01, 4.21, 23.14], [1.01, 7.13, 23.22], [3.7, 3.43, 23.73], [3.66, 0.4, 23.78], [2.59, 5.7, 24.49], [0.54, 1.87, 24.62], [0.01, 7.55, 24.94], [0.04, 3.84, 24.82], [4.7, 5.68, 25.32], [2.67, 2.01, 25.12], [1.65, 4.14, 25.79], [1.6, 7.14, 26.01], [0.45, 3.46, 46.33], [4.39, 2.52, 45.38], [2.63, 1.9, 44.56], [0.01, 1.88, 43.89], [1.66, 2.6, 43.1], [1.48, 0.84, 42.25], [0.61, 3.36, 41.7], [4.3, 2.6, 40.87], [2.72, 1.84, 40.02], [0.07, 1.85, 39.48], [1.66, 2.6, 38.63], [1.48, 0.83, 37.78], [0.6, 3.36, 37.24], [4.3, 2.6, 36.39], [2.72, 1.84, 35.54], [0.07, 1.85, 35.0], [1.66, 2.6, 34.15], [1.48, 0.83, 33.3], [0.6, 3.36, 32.76], [4.28, 2.62, 31.9], [2.71, 1.83, 31.05], [0.09, 1.85, 30.57], [1.64, 2.63, 29.65], [1.37, 0.79, 28.88], [0.54, 3.42, 28.32], [4.34, 2.45, 27.82], [2.58, 1.93, 27.2], [2.21, 5.99, 46.33], [0.86, 5.05, 45.38], [4.39, 4.43, 44.56], [1.78, 4.4, 43.89], [3.42, 5.13, 43.1], [3.24, 3.37, 42.25], [2.37, 5.89, 41.7], [0.78, 5.13, 40.87], [4.48, 4.37, 40.02], [1.83, 4.37, 39.48], [3.42, 5.13, 38.63], [3.24, 3.36, 37.78], [2.36, 5.89, 37.24], [0.78, 5.13, 36.39], [4.48, 4.37, 35.54], [1.83, 4.37, 35.0], [3.42, 5.13, 34.15], [3.24, 3.36, 33.3], [2.36, 5.89, 32.76], [0.79, 5.1, 31.94], [4.49, 4.39, 31.04], [1.84, 4.37, 30.56], [3.4, 5.14, 29.66], [3.25, 3.42, 28.94], [2.32, 5.9, 28.26], [0.77, 5.43, 27.05], [4.28, 3.29, 26.17], [3.97, 0.93, 46.33], [2.63, 7.58, 45.38], [0.87, 6.95, 44.56], [3.54, 6.93, 43.89], [5.18, 0.08, 43.1], [5.0, 5.9, 42.25], [4.13, 0.83, 41.7], [2.54, 0.08, 40.87], [0.95, 6.89, 40.02], [3.59, 6.9, 39.48], [5.18, 0.08, 38.63], [5.0, 5.89, 37.78], [4.12, 0.84, 37.24], [2.54, 0.08, 36.39], [0.95, 6.89, 35.54], [3.59, 6.9, 35.0], [5.18, 0.08, 34.15], [5.0, 5.89, 33.3], [4.12, 0.84, 32.76], [2.54, 0.08, 31.93], [0.97, 6.86, 31.11], [3.61, 6.83, 30.57], [5.2, 0.03, 29.79], [4.94, 5.99, 28.58], [4.01, 0.85, 28.67], [2.62, 0.09, 27.63], [4.24, 0.6, 26.27]], "relaxed_positions_A": [[3.55, 3.64, 7.43], [3.55, 0.15, 7.43], [2.8, 5.69, 8.06], [0.56, 1.9, 8.05], [5.17, 0.13, 8.4], [5.17, 3.66, 8.4], [4.97, 5.68, 8.4], [2.69, 1.9, 8.52], [1.57, 4.18, 9.36], [1.57, 7.18, 9.36], [4.28, 3.39, 10.06], [4.28, 0.39, 10.07], [0.15, 5.68, 10.68], [2.08, 1.9, 10.84], [2.63, 0.02, 11.03], [2.63, 3.77, 11.03], [3.18, 5.68, 11.16], [5.2, 1.89, 11.45], [1.07, 4.2, 12.17], [1.07, 7.16, 12.17], [3.69, 3.4, 12.71], [3.69, 0.39, 12.71], [2.55, 5.68, 13.46], [0.53, 1.89, 13.65], [0.0, 0.0, 13.81], [0.0, 3.79, 13.81], [4.76, 5.68, 13.98], [2.73, 1.89, 14.16], [1.6, 4.18, 14.92], [1.6, 7.19, 14.92], [4.24, 3.4, 15.47], [4.24, 0.39, 15.47], [0.09, 5.68, 16.23], [2.12, 1.89, 16.41], [2.64, 0.0, 16.58], [2.64, 3.79, 16.58], [3.17, 5.68, 16.74], [5.2, 1.89, 16.92], [1.05, 4.18, 17.68], [1.05, 7.19, 17.68], [3.69, 3.4, 18.23], [3.69, 0.39, 18.23], [2.55, 5.68, 18.99], [0.53, 1.89, 19.17], [0.0, 0.0, 19.34], [0.0, 3.79, 19.34], [4.76, 5.68, 19.51], [2.73, 1.89, 19.69], [1.6, 4.18, 20.44], [1.6, 7.19, 20.44], [4.23, 3.39, 20.98], [4.23, 0.39, 20.99], [0.1, 5.69, 21.74], [2.13, 1.89, 21.97], [2.64, -0.0, 22.12], [2.64, 3.8, 22.08], [3.17, 5.69, 22.25], [5.19, 1.88, 22.45], [1.04, 4.18, 23.17], [1.03, 7.16, 23.25], [3.72, 3.46, 23.73], [3.69, 0.37, 23.76], [2.6, 5.7, 24.5], [0.51, 1.88, 24.66], [-0.0, 7.56, 24.98], [0.04, 3.82, 24.85], [4.73, 5.69, 25.32], [2.66, 2.0, 25.11], [1.65, 4.14, 25.83], [1.61, 7.16, 26.05], [0.45, 3.46, 46.43], [4.39, 2.52, 45.48], [2.63, 1.9, 44.66], [0.02, 1.87, 43.99], [1.66, 2.6, 43.2], [1.48, 0.84, 42.34], [0.61, 3.35, 41.79], [4.31, 2.6, 40.97], [2.72, 1.84, 40.12], [0.08, 1.84, 39.58], [1.66, 2.6, 38.73], [1.49, 0.83, 37.88], [0.6, 3.36, 37.34], [4.31, 2.6, 36.49], [2.72, 1.84, 35.64], [0.08, 1.84, 35.1], [1.66, 2.6, 34.25], [1.49, 0.83, 33.4], [0.6, 3.36, 32.86], [4.29, 2.61, 31.98], [2.71, 1.83, 31.13], [0.09, 1.84, 30.64], [1.64, 2.63, 29.73], [1.4, 0.8, 28.95], [0.56, 3.4, 28.37], [4.33, 2.48, 27.86], [2.61, 1.93, 27.23], [2.21, 5.98, 46.43], [0.87, 5.05, 45.48], [4.4, 4.42, 44.66], [1.78, 4.4, 43.99], [3.42, 5.12, 43.2], [3.24, 3.36, 42.34], [2.38, 5.88, 41.79], [0.78, 5.12, 40.97], [4.48, 4.36, 40.12], [1.84, 4.37, 39.58], [3.42, 5.13, 38.73], [3.25, 3.36, 37.88], [2.36, 5.89, 37.34], [0.78, 5.12, 36.49], [4.48, 4.36, 35.64], [1.84, 4.37, 35.1], [3.42, 5.13, 34.25], [3.25, 3.36, 33.4], [2.36, 5.89, 32.86], [0.79, 5.1, 32.02], [4.5, 4.38, 31.12], [1.84, 4.38, 30.63], [3.4, 5.14, 29.72], [3.24, 3.42, 29.0], [2.34, 5.9, 28.3], [0.77, 5.44, 27.06], [4.29, 3.32, 26.2], [3.97, 0.93, 46.43], [2.63, 7.57, 45.48], [0.87, 6.95, 44.66], [3.54, 6.92, 43.99], [5.19, 0.07, 43.2], [5.0, 5.89, 42.34], [4.14, 0.83, 41.79], [2.54, 0.07, 40.97], [0.96, 6.89, 40.12], [3.6, 6.89, 39.58], [5.19, 0.07, 38.73], [5.01, 5.88, 37.88], [4.13, 0.83, 37.34], [2.54, 0.07, 36.49], [0.96, 6.89, 35.64], [3.6, 6.89, 35.1], [5.19, 0.07, 34.25], [5.01, 5.88, 33.4], [4.13, 0.83, 32.86], [2.55, 0.07, 32.01], [0.98, 6.85, 31.17], [3.62, 6.84, 30.63], [5.22, 0.02, 29.84], [4.96, 5.97, 28.63], [4.06, 0.84, 28.68], [2.62, 0.1, 27.67], [4.25, 0.55, 26.28]], "largest_force_eV_per_A": 0.035}, "notes_on_the_results": {"warnings": ["The joined cell has rearranged, moving an atom of H in MgH₂ by 2.4 Å, and another search could end elsewhere.", "The crystals have begun to react or mix, and the values include that. These atoms have lost at least half of their shortest bonds to their own crystal, and are bonded to the other: 1 H of MgH₂ (from Mg to Ga)."]}, "run_times": ["structure search with the learned potential PET-MAD and D3 (151 atoms): 336 s on 16 vCPUs (AMD EPYC).", "r²SCAN+rVV10 potentials and edges of a bulk crystal in our DFT code (20 atoms): 6 s on 16 vCPUs (AMD EPYC).", "HSE06 band edges of a bulk crystal in our DFT code (20 atoms): 21 s on 60 vCPUs (AMD EPYC).", "r²SCAN+rVV10 potentials and edges of a bulk crystal in our DFT code (6 atoms): 4 s on 16 vCPUs (AMD EPYC).", "HSE06 band edges of a bulk crystal in our DFT code (6 atoms): 4 s on 16 vCPUs (AMD EPYC).", "r²SCAN+rVV10 relaxation of a slab in our DFT code, 2 runs (70 to 151 atoms): 172 to 920 s each on 16 vCPUs (AMD EPYC, Intel Xeon).", "r²SCAN+rVV10 single point of a slab in our DFT code, 2 runs (70 to 151 atoms): 70 to 483 s each on 16 vCPUs (AMD EPYC, Intel Xeon).", "r²SCAN+rVV10 relaxation of a slab in our DFT code (81 atoms): 63 s on 16 vCPUs (Intel Xeon).", "r²SCAN+rVV10 single point of a slab in our DFT code (81 atoms): 19 s on 16 vCPUs (AMD EPYC)."]}